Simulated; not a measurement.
{"formula": "Sr4Sb2O", "space_group": "I4/mmm", "property": "band gap", "method": {"name": "HSE06, without phonons or spin–orbit coupling, but for the values that name the coupling", "program": "dft", "known_error": "In our tests on 150 semiconductors to which it gave 1 to 4 eV, HSE06 missed the measured gap by 0.3 eV on average, and was up to about 1 eV too narrow in ionic ones."}, "notes": ["The change that spin–orbit coupling makes to the gap is from HSE06 made self-consistent with it.", "In our tests on 16 gaps under 4 eV, HSE06 with the coupling was 0.2 eV narrower than measured on average, and it can be 1 eV narrower in an ionic crystal.", "Coordinates of k are in the reciprocal axes of the conventional cell."], "structure": {"cell": {"a": 4.957, "c": 17.214}, "sites": [["Sr", "4c", 0, 0.5, 0], ["Sr", "4e", 0, 0, 0.1682], ["Sb", "4e", 0, 0, 0.362], ["O", "2a", 0, 0, 0]], "relaxed_in": "r²SCAN+rVV10", "starting_structure": "a guess, made by putting other elements into another crystal's structure, and relaxing or resizing it with learned potentials"}, "values": {"band_gap_eV": 1.54, "gap_type": "indirect", "valence_top_at": "Γ", "conduction_bottom_at": "zone-boundary point k = (0, 0, 1)", "least_direct_gap_eV": 1.69, "least_direct_gap_at": "zone-boundary point k = (0, 0, 1)", "band_gap_with_spin_orbit_eV": 1.35, "least_direct_gap_with_spin_orbit_eV": 1.49}, "ground_state": {"method": "r²SCAN+rVV10", "program": "dft", "energy_above_hull_meV_per_atom": 0, "band_gap_eV": 1.29, "band_gap_with_spin_orbit_eV": 1.12, "magnetic_order": "none"}, "notes_on_the_results": {"notes": ["The remaining notes are on the crystal's structure and ground state.", "The crystal's relaxation began in space group I4mm with 7 atoms in the primitive cell, and ended within 0.03 Å of the higher symmetry of space group I4/mmm."]}, "run_times": {"this_property": ["HSE06 single point (7 atoms, 64 k-points): 12 s on 16 vCPUs (AMD EPYC).", "HSE06 single point with band energies (7 atoms, 25 k-points, bands at 1 k-point): 11 s on 16 vCPUs (AMD EPYC).", "HSE06+SOC single point with band energies (7 atoms, 25 k-points, bands at 1 k-point): 78 s on 16 vCPUs (AMD EPYC).", "Together these used 27 vCPU-minutes."]}}